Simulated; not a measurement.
{"subject": "Segregation of P to the Σ3 (111)[1-10] symmetric tilt boundary of Cu (fcc)", "series": ["Guests at the Σ3 (111)[1-10] symmetric tilt boundary of Cu (fcc), in which the guest changes", "P at the grain boundaries of Cu (fcc), in which the boundary changes", "P at the Σ3 (111)[1-10] symmetric tilt boundary of fcc metals, in which the host changes"], "method": "Plane-wave PAW r²SCAN, at a cutoff of 450 eV, with no spin–orbit coupling, zero-point energy or entropy. The periodic cell has 144 sites and one guest for every 0.66 nm² of the boundary, 8.8 Å from its images. Its size is fixed, and its second boundary, whose atoms are held, is 12.4 Å away. The learned potential PET-MAD proposed forms at the boundary from 33 starts. r²SCAN relaxed 3 of those forms, mostly the likeliest to be lowest. The perfect crystal, in a cell of 108 sites, was searched likewise. The starts had the guest both on sites and in holes, and an atom that it replaces goes to the perfect crystal. A guest beside a vacancy wasn't tried, and a large one may lie lower there. Relaxations ran to 0.015 eV/Å, looser than the program's default, on 6 k-points with a Gaussian smearing of 0.25 eV. Each energy is a single point on 35 k-points, at a smearing of 0.15 eV, with a search for lower electronic states, extrapolated to no smearing. In those the program solves a few k-points and interpolates to the rest, which isn't its default, and the search's trials take a coarser mesh. The other cells' meshes are about as dense. The other methods are such single points on r²SCAN's lowest structures, scaled to their own volume of Cu: PBEsol (360 eV, lengths × 0.9964) and RPBE (360 eV, lengths × 1.0269). Neighbours are an element's atoms up to 1.25 times as far as its nearest. A segregation energy is a form's energy less that of the guest's lowest form in the perfect crystal, so a negative one means that the boundary binds it. Whether the guest would dissolve or precipitate isn't tested.", "known_errors": "In our tests on 14 cases in metals, twice the area moved the lowest segregation energy by 0.04 eV on average (6% of the mean size, and at most 0.20 eV), and the change in the work of separation by 0.05 eV on average (5% of the mean size, and at most 0.39 eV). Harder searches on other potentials found a form over 0.05 eV lower, in the bulk or at the boundary, in none of 40 random cases, and on the faces in 1 of 40.", "lab_check": "This sort missed its lab check, of segregation energies in metals. Differences between guests' enthalpies in one metal were off by 0.43 eV, or 139% of their measured size. The median of three of our higher-energy boundaries stood for a polycrystal. Ours is the lowest site's energy at 0 K, while a measurement is made hot, and averages over many sites.", "clean_boundary": {"method": "r²SCAN", "crystal": "fcc", "sigma": 3, "disorientation_deg": 60.0, "energy_J_m2": 0.024, "excess_volume_A": -0.0, "work_of_separation_J_m2": 3.15, "roomiest_hole_radius_A": 1.79, "roomiest_hole_radius_in_the_bulk_A": 1.79, "repeat_in_coincidence_cells": 1, "found_by": "A search of 3,379 trials on interatomic potentials, ranked by the learned PET-MAD, varied the grains' slide, the boundary's number of atoms and its repeat, at the crystal's composition. r²SCAN relaxed the lowest candidates, and this is the lowest of those that ended soundly, or the simplest that ties with it."}, "in_the_perfect_crystal": [{"form": "in place of Cu", "r²SCAN": {"site_without_the_guest": {"neighbours": "12 Cu at a mean 2.53 Å", "Voronoi_volume_A3": 11.4}, "guest_to_neighbours_A": {"Cu": [2.53, 2.53, 2.53, 2.53, 2.53, 2.53, 2.53, 2.53, 2.53, 2.53, 2.53, 2.53]}, "guest_Voronoi_volume_A3": 11.4, "largest_move_of_the_host_A": 0.03, "guest_Bader_charge_e": -0.57}}], "at_the_boundary": [{"form": "in place of Cu, on the plane", "such_places_per_nm2": 18.06, "r²SCAN": {"site_without_the_guest": {"neighbours": "12 Cu at a mean 2.53 Å", "Voronoi_volume_A3": 11.4}, "guest_to_neighbours_A": {"Cu": [2.52, 2.52, 2.52, 2.52, 2.53, 2.53, 2.53, 2.53, 2.53, 2.53, 2.53, 2.53]}, "guest_Voronoi_volume_A3": 11.4, "largest_move_of_the_host_A": 0.05, "guest_Bader_charge_e": -0.57, "segregation_energy_eV": -0.03}}, {"form": "in place of Cu, 2.1 Å from the plane", "such_places_per_nm2": 36.13, "r²SCAN": {"site_without_the_guest": {"neighbours": "12 Cu at a mean 2.53 Å", "Voronoi_volume_A3": 11.4}, "guest_to_neighbours_A": {"Cu": [2.52, 2.52, 2.52, 2.52, 2.52, 2.53, 2.53, 2.53, 2.53, 2.53, 2.54, 2.54]}, "guest_Voronoi_volume_A3": 11.4, "largest_move_of_the_host_A": 0.06, "guest_Bader_charge_e": -0.57, "segregation_energy_eV": -0.01}}], "lowest_form": {"segregation_energy_eV": {"r²SCAN": -0.03, "PBEsol": -0.03, "RPBE": -0.02}, "agreement": "In r²SCAN, PBEsol and RPBE the value is within 0.05 eV of zero."}, "cohesion": {"method": "The cell is parted at the weakest cut that was found for the clean boundary (others may be as weak) by 13 Å of vacuum, with a dipole correction, and relaxed. The change in the work of separation is the guest's energy on the faces less that in its lowest form at the boundary (Rice and Wang's measure), so a positive one strengthens it and a negative one embrittles it. This is ideal brittle parting, with no plasticity, and it matters only as far as the guest gathers there. r²SCAN relaxed 3 of the potential's forms on the faces.", "lab_check": "This sort passed its lab check, of the sign of a guest's effect on cohesion in metals. Most of those measurements are loose, and the size of the change is unchecked.", "with_the_guest_in_its_lowest_form_on_or_just_under_either_face": {"form": "in place of Cu, in the outermost plane of a face", "r²SCAN": {"site_without_the_guest": {"neighbours": "9 Cu at a mean 2.52 Å"}, "guest_to_neighbours_A": {"Cu": [2.5, 2.5, 2.5, 2.5, 2.51, 2.51, 2.52, 2.52, 2.52]}, "largest_move_of_the_host_A": 0.05, "guest_Bader_charge_e": -0.61, "change_in_work_function_eV": -0.09, "segregation_energy_eV": -1.04}, "change_in_work_of_separation_eV_per_guest": {"r²SCAN": -1.01, "PBEsol": -0.89, "RPBE": -0.8}, "at_this_coverage": {"r²SCAN": {"J_m2": -0.24, "percent_of_the_clean_work": -7.7}}, "agreement": "The methods agree on the sign. In r²SCAN, PBEsol and RPBE it lowers the work of separation of the boundary. They span 0.21 eV, or 21% of the largest."}, "with_the_guest_left_where_that_cut_finds_it": "the same form"}, "structure": {"about": "The lowest form at the boundary, relaxed in r²SCAN, in Å, from the guest outwards. The boundary is normal to z.", "cell": [[7.585, -4.379, 0.0], [7.585, 4.379, 0.0], [0.0, 0.0, 24.772]], "atoms": "P 0.00 0.00 0.00; Cu -1.26 0.73 -2.06; Cu -1.26 0.73 2.06; Cu 0.00 -1.46 -2.06; Cu 1.27 0.73 -2.06; Cu 0.00 -1.46 2.06; Cu 1.27 0.73 2.06; Cu 1.26 2.19 0.00; Cu -1.27 -2.18 0.00; Cu 2.53 -0.01 0.00; Cu 1.27 -2.19 0.00; Cu -2.53 0.00 0.00; Cu -1.26 2.19 0.00; Cu -2.55 -1.47 -2.08; Cu 0.00 2.94 -2.08; Cu -2.54 -1.47 2.08; Cu 0.00 2.94 2.08; Cu 2.55 -1.47 -2.08; Cu 2.55 -1.47 2.08; Cu 0.00 -4.37 0.00; Cu 3.79 2.19 0.00; Cu -3.79 2.19 0.00; Cu -1.26 -0.73 -4.12; Cu 0.01 1.46 -4.12; Cu -2.52 2.92 -2.07; Cu -3.79 0.72 -2.07; Cu -1.25 -0.73 4.13; Cu -3.79 0.72 2.07; Cu 0.01 1.45 4.13; Cu -2.52 2.92 2.07; Cu 2.52 2.92 -2.07; Cu -1.26 -3.64 -2.07; Cu -1.26 -3.64 2.07; Cu 2.52 2.92 2.07; Cu 1.27 -0.73 -4.13; Cu 3.79 0.72 -2.07; Cu 1.27 -3.64 -2.07; Cu 1.27 -0.73 4.13; Cu 1.27 -3.64 2.07; Cu 3.79 0.72 2.07; Cu -2.52 1.45 -4.12; Cu -2.51 1.45 4.13; Cu 0.01 -2.92 -4.12; Cu 2.53 1.45 -4.12; Cu 0.01 -2.92 4.13; Cu 2.53 1.45 4.13; Cu 5.06 0.00 0.00; Cu -5.06 0.00 0.00; Cu -3.79 -0.73 -4.14; Cu -1.26 3.65 -4.14; Cu -3.79 -0.73 4.14; Cu -1.26 3.65 4.14; Cu 3.80 -0.74 -4.14; Cu 3.80 -0.74 4.14; Cu 0.01 -0.01 -6.19; Cu 0.01 -0.01 6.20; Cu -2.51 -0.01 -6.19; Cu -1.25 2.18 -6.19; Cu -5.05 1.45 -4.14; Cu -2.51 -0.01 6.19; Cu -1.25 2.18 6.19; Cu -5.05 1.45 4.14; Cu -1.25 -2.20 -6.19; Cu 1.28 2.18 -6.19; Cu -1.25 -2.20 6.19; Cu 1.28 2.18 6.19; Cu 1.28 -2.20 -6.19; Cu 2.54 -0.01 -6.19; Cu 1.28 -2.20 6.19; Cu 2.54 -0.01 6.19; Cu 5.06 1.45 -4.14; Cu 5.06 1.45 4.14; Cu -3.78 2.18 -6.19; Cu -3.78 2.18 6.19; Cu -6.31 -0.73 -4.14; Cu -6.31 -0.73 4.14; Cu 3.80 2.18 -6.19; Cu 3.80 2.18 6.19; Cu -5.04 -0.01 -6.20; Cu -5.04 -0.01 6.20; Cu 5.07 -0.01 -6.20; Cu 5.07 -0.01 6.20; Cu -1.25 0.72 -8.26; Cu -1.25 0.72 8.26; Cu 0.02 -1.47 -8.26; Cu 1.28 0.72 -8.26; Cu 0.02 -1.47 8.26; Cu 1.28 0.72 8.26; Cu 0.02 2.91 -8.25; Cu -2.51 -1.47 -8.25; Cu -2.51 -1.47 8.26; Cu 0.02 2.91 8.26; Cu 2.55 -1.47 -8.25; Cu 2.55 -1.47 8.26; Cu -2.51 2.91 -8.26; Cu -3.77 0.72 -8.26; Cu -3.77 0.72 8.26; Cu -2.51 2.91 8.26; Cu 2.55 2.91 -8.26; Cu -1.24 -3.66 -8.26; Cu -1.25 -3.66 8.26; Cu 2.55 2.91 8.26; Cu 3.81 0.72 -8.26; Cu 3.81 0.72 8.26; Cu -7.57 0.00 -6.19; Cu -7.57 0.00 6.19; Cu -6.30 0.72 -8.26; Cu -6.30 0.72 8.26; Cu -1.24 -0.74 -10.32; Cu 0.02 1.45 -10.32; Cu -1.24 -0.74 10.32; Cu 0.02 1.45 10.32; Cu 1.29 -0.74 -10.32; Cu 1.29 -0.74 10.32; Cu -2.50 1.45 -10.32; Cu -2.50 1.45 10.32; Cu 0.02 -2.93 -10.32; Cu 2.55 1.45 -10.32; Cu 0.02 -2.93 10.32; Cu 2.55 1.45 10.32; Cu -3.77 -0.74 -10.32; Cu -1.24 3.64 -10.32; Cu -3.77 -0.74 10.32; Cu -1.24 3.64 10.32; Cu -2.50 -2.93 -10.32; Cu 1.29 3.63 -10.32; Cu -2.50 -2.93 10.32; Cu 1.29 3.64 10.32; Cu 3.82 -0.74 -10.32; Cu 3.82 -0.74 10.32; Cu -5.03 1.45 -10.32; Cu -5.03 1.45 10.32; Cu 0.03 -0.02 -12.38; Cu -1.23 2.17 -12.38; Cu -2.50 -0.02 -12.38; Cu 1.29 2.17 -12.38; Cu -1.23 -2.21 -12.38; Cu 1.29 -2.21 -12.38; Cu 2.56 -0.02 -12.38; Cu -3.76 2.17 -12.38; Cu -3.76 -2.21 -12.38; Cu 0.03 4.36 -12.38; Cu -5.03 -0.02 -12.38; Cu 5.09 -0.02 -12.38"}, "run_times": ["relaxations with the learned potential PET-MAD, which propose the guest's sites, 3 runs (108 to 144 atoms): 150 to 332 s each on 16 vCPUs (AMD EPYC).", "r²SCAN relaxation, 10 runs (108 to 145 atoms): 95 to 401 s each on 8 vCPUs (AMD EPYC).", "r²SCAN single point, with a search for lower electronic states, in the DFT code, 3 runs (108 to 144 atoms): 354 to 921 s each on 16 vCPUs (AMD EPYC).", "r²SCAN single point, with a search for lower electronic states, in the DFT code, 3 runs (108 to 144 atoms): 32 to 55 s each on one H200.", "PBEsol stresses of the perfect crystal, for its lattice, in the DFT code (1 atoms): 4 s on 16 vCPUs (AMD EPYC).", "PBEsol single point, with a search for lower electronic states, in the DFT code, 2 runs (108 atoms): 319 to 472 s each on 8 vCPUs (AMD EPYC).", "RPBE stresses of the perfect crystal, for its lattice, in the DFT code (1 atoms): 5 s on 16 vCPUs (AMD EPYC).", "RPBE single point, with a search for lower electronic states, in the DFT code, 2 runs (108 atoms): 466 to 474 s each on 8 vCPUs (AMD EPYC).", "PBEsol single point, with a search for lower electronic states, in the DFT code, 3 runs (144 atoms): 31 to 36 s each on one H200.", "PBEsol single point, with a search for lower electronic states, in the DFT code (144 atoms): 351 s on 16 vCPUs (AMD EPYC).", "RPBE single point, with a search for lower electronic states, in the DFT code, 3 runs (144 atoms): 25 to 42 s each on one H200.", "RPBE single point, with a search for lower electronic states, in the DFT code (144 atoms): 362 s on 16 vCPUs (AMD EPYC).", "r²SCAN relaxation (144 atoms): 144 s on 16 vCPUs (AMD EPYC).", "r²SCAN relaxation, 4 runs (144 to 145 atoms): 11 to 12 s each on one H200.", "r²SCAN single point, with a search for lower electronic states, in the DFT code (144 atoms): 69 s on one H100."]}